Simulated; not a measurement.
{"formula": "Nb7Te12", "space_group": "C2/m", "property": "Bader charges", "method": {"name": "r²SCAN+rVV10, with Bader's analysis of the density", "program": "our DFT code", "known_error": "In our tests on over 100 crystals, our DFT code's and VASP's mean charges of an element differed by 0.01 e in the median, and by about 0.3 e at most, in perchlorates, where our DFT code's match a calculation with all the electrons."}, "notes": ["Sites are numbered by element in the order of the structure's list, and are given only where an element's atoms differ by 0.05 e or more.", "A Bader charge is not an oxidation state: in a salt it's usually smaller, and in an alloy it also counts how the atoms share the space.", "Our own script averages the atoms' charges, and gives any maximum of the density on a bond between two like atoms of a non-metal or metalloid to those atoms.", "Electrons between the atoms, as in an electride, count as an atom's unless the density has a maximum there.", "The values leave out spin–orbit coupling.", "The remaining notes are on the crystal's structure and ground state.", "r²SCAN+rVV10 can give a metal moments that are too large, or that the real one lacks, and can choose the wrong order."], "caution": "The crystal's structure or ground state is in some doubt; see the notes after the results.", "structure": {"cell": {"a": 6.427, "b": 11.131, "c": 14.154, "beta": 98.71}, "sites": [["Nb", "2a", 0, 0, 0], ["Nb", "4i", 0.0831, 0, 0.2491], ["Nb", "8j", 0.084, 0.3334, 0.2518], ["Te", "4i", 0.2042, 0, 0.6199], ["Te", "4i", 0.3002, 0, 0.8777], ["Te", "8j", 0.2113, 0.1705, 0.1223], ["Te", "8j", 0.2077, 0.3345, 0.6198]], "relaxed_in": "r²SCAN+rVV10", "starting_structure": "a guess, made by putting other elements into a known structure and scaling its cell"}, "values": {"mean_charges_e": {"Nb": 1.15, "Te": -0.67}, "charges_of_unlike_sites_e": {"Te1": -0.58, "Te2": -0.75, "Te3": -0.75, "Te4": -0.59}, "mean_basin_volumes_Å3": {"Nb": 16.2, "Te": 32.3}}, "ground_state": {"method": "r²SCAN+rVV10", "program": "our DFT code", "energy_above_hull_meV_per_atom": 15, "magnetic_order": "antiferromagnetic", "kind_of_order_is_decided_in_this_method": false}, "notes_on_the_results": {"notes": ["The remaining notes are on the crystal's structure and ground state.", "The magnetic order is undecided, since the lowest states are too close to rank with confidence."]}, "run_times": {"this_property": ["Our DFT code, r²SCAN+rVV10 single point with Bader charges (38 atoms, 128 k-points, spin-polarised): 5.8 min on 16 vCPUs (AMD EPYC)."]}}